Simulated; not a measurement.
{"material": "Pm-3m TiTc(111) on I4/mmm Ba₄Sb₂O(001)", "family": "metals on semiconductors and insulators", "design": {"substrate": "Ba4Sb2O", "film": "TiTc", "fit": 1}, "method": "One abrupt interface between two stoichiometric slabs in vacuum, at 0 K, with the film strained to the substrate. Indices are on the axes of each space group's standard setting. Each crystal was relaxed beforehand in r²SCAN+rVV10 in VASP. The learned potential PET-MAD ranked its faces and endings, and with D3 chose the arrangement, and but for magnetic metals and some other magnets set the film's thinning and inner displacements and each slab's far face, which DFT holds as they are. r²SCAN+rVV10 in our DFT code (PAW, 480 eV, dipole correction) relaxed up to 6 Å on each side of the interface, and the same atoms of each slab alone, for up to three pairs of endings. The values are those of the pair with the highest work of separation less the cost of its two cuts, which is the potential's less what the bare slabs gain in DFT. Band edges are those of the unstrained bulk crystals in HSE06, plus any spin–orbit shift from r²SCAN in VASP, lined up by the atoms' potentials in each slab's middle, and followed to the interface along any field there.", "check_against_measurements": {"summary": "The barriers were compared with published measurements on 249 pairs, whatever face was measured and with a pair's two barriers related by its measured gap, and were 0.45 eV off for electrons and 0.53 for holes (root mean square), with the largest misses on wide gaps. Their differences between two substrates under one metal beat predicting none, though for electrons only narrowly without the gaps of over 5 eV, but those between two metals on one substrate didn't: they were 0.44 eV off against 0.38, though 70% of those measured at 0.2 eV or more had the right sign. The works were compared with those of 62 pairs, mostly from liquid drops on ceramics or glass and then raised by 28% (the median by which the solid metals' calculated surface energies exceed their liquids' measured surface tensions), and were 0.76 J/m² too high on average, most of all on nitrides, SiC and diamond, and their differences were worse than predicting none (1.04 against 0.54 J/m²). The dipole is unchecked. Where two metals' barriers were calculated to differ by 0.65 eV or more, the measured difference was typically a third of that, so a ranking of metals is the calculation's, and may not hold in real contacts. The 25 electron barriers that were calculated at 0.6 eV or less, with 1.5 eV or more for holes, were 0.5 eV too low on average. About a fifth of the library was added after this comparison: most of its magnets, ordered alloys and semimetals, every crystal of over 24 atoms, and those with Pr, Nd or a noble gas. Eleven electron barriers with those metals, seven of them Cr's, were then 0.77 eV off, or 0.43 without Cr on BN, which was 2.2 eV too low. Three more were stopped unfinished.", "properties": {"electron barrier": {"bar": "missed, with an error in a change of substrate of 0.63 eV, against a bar of 0.40 and 1.31 for predicting no change", "least_change_taken_as_resolved": "0.65 eV"}, "hole barrier": {"bar": "missed, with an error in a change of substrate of 0.80 eV, against a bar of 0.40 and 1.71 for predicting no change", "least_change_taken_as_resolved": "0.8 eV"}}, "failed": {"a barrier's change between two metals on one substrate": "an error of 0.44 eV, against a bar of 0.40 and 0.38 for predicting no change", "work of separation": "an error in a change of 1.04 J/m², against a bar of 0.45 and 0.54 for predicting no change"}}, "known_limit": "Against measurements of liquid metals on crystals with a gap, this method's works of separation did worse than predicting no change. They are those of ideal, clean faces, and can be many times the measured ones, above all on diamond, SiC and nitrides. Our DFT code often warns that a k-mesh, which is shifted off Γ, lacks the crystal's symmetry. For 107 bulk crystals with that warning, the HSE06 gaps were within 0.1 eV of VASP's. Its effect on the slabs is untested.", "warnings": ["Nothing tests how far the two crystals would react in time, or whether this interface could be grown. Other faces, endings or oxygen contents can give very different values."], "caution": "Some of these results are doubtful; see the notes after them.", "substrate": {"formula": "Ba4Sb2O", "space_group": "I4/mmm", "lattice_lengths_A": [5.251, 5.251, 18.231], "face": "(001)", "cells_in_the_ending": 1, "outer_planes_before_relaxing": "Ba, Sb at 0.6 Å", "on_the_relaxed_bare_face": "each element's outermost atom lies at a depth of 0.0 Å for Ba, 0.5 Å for Sb and 2.6 Å for O", "hse06_gap_eV": 0.96, "r2scan_rvv10_gap_without_spin_orbit_coupling_eV": 0.91, "spin_orbit_coupling_included": true, "bare_ionisation_energy_eV": 3.48, "bare_electron_affinity_eV": 2.53}, "film": {"formula": "TiTc", "space_group": "Pm-3m", "lattice_lengths_A": [3.088, 3.088, 3.088], "face": "(111)", "cells_in_the_ending": 1, "outer_planes_before_relaxing": "Tc, Ti at 0.9 Å, Tc at 1.8 Å, Ti at 2.7 Å", "on_the_relaxed_bare_face": "each element's outermost atom lies at a depth of 0.0 Å for Tc and 0.7 Å for Ti", "note": "The lattice lengths are the unstrained crystal's, and the bare levels the strained film's.", "bare_work_function_eV": 4.26}, "fit": "5 cells of TiTc(111) on 3 of Ba₄Sb₂O(001), with [1-21] along [1-10], in 82.7 Å² and 133 atoms; the film is strained by +2.0% and −1.8% in the plane and +0.0% along its normal", "values": {"electron_barrier_eV": -0.0, "hole_barrier_eV": 0.96, "work_of_separation_J_per_m2": 1.54, "shortest_distance_across_A": 2.74, "interface_dipole_eV": 1.74}, "standard_errors": {"electron_barrier_eV": 0.2, "hole_barrier_eV": 0.2, "interface_dipole_eV": 0.2}, "definitions": {"electron_barrier_eV": "The substrate's conduction edge less the Fermi level.", "hole_barrier_eV": "The Fermi level less the substrate's valence edge.", "work_of_separation_J_per_m2": "The energy to part the interface into two relaxed slabs, with the film still strained.", "shortest_distance_across_A": "The shortest distance between an atom of the substrate and one of the film.", "interface_dipole_eV": "How far joining raises the film's levels against the substrate's, from where a common vacuum level puts them.", "standard_errors": "Rough allowances for tied endings, a field in a slab, charge in r²SCAN's bands or a semimetal's gap on the k-mesh. They aren't statistical, and leave out the method's own error."}, "search": ["the learned potential PET-MAD, with D3's dispersion, relaxed 32 placings of 2 pairs of endings, and has a work of separation of 1.68 J/m² for this one", "Ba₄Sb₂O ends, before relaxing and in one cell of its face, in Ba, Sb at 0.6 Å", "TiTc ends, before relaxing and in one cell of its face, in Tc, Ti at 0.9 Å, Tc at 1.8 Å, Ti at 2.7 Å"], "other_endings": ["in the same DFT with TiTc ending in Ti, Tc at 0.9 Å, Ti at 1.8 Å, Tc at 2.7 Å, which ranks 0.45 J/m² behind: electron barrier −0.01 eV, hole barrier 0.97 eV, dipole +1.29 eV and work of separation 1.16 J/m², with a bare work function of 3.80 eV for TiTc and Ti–Sb nearest across (its joined cell's furthest atom, of Ti, moved 0.49 Å; less sure, for charge in r²SCAN's own bands and a negative barrier)"], "bonding": "shortest distance across 2.74 Å (Tc–Ba, the film's atom first); contacts within 1.17 times their covalent radii and 0.7 Å of both atoms' shortest: Tc–Ba 8.5 per nm² at 2.74–3.51 Å, Tc–Sb 9.7 per nm² at 2.76–3.20 Å, Ti–Sb 6.0 per nm² at 3.16–3.40 Å, Ti–Ba 4.8 per nm² at 3.26–3.73 Å", "structure": {"cell_A": [[5.251, 5.251, 0.0], [-10.503, 5.251, 0.0], [0.0, 0.0, 50.4]], "symbols": "Ba Sb Ba Ba O Sb Ba Ba Sb Ba Ba O Sb Ba Ba Sb Ba Ba O Sb Ba Ba Sb Ba Ba O Sb Ba Ba Sb Ba Ba O Sb Ba Ba Sb Ba Ba O Sb Ba Ba Sb Ba Ba O Sb Ba Ba Sb Ba Ba O Sb Ba Ba Sb Ba Ba O Sb Ba Ti Tc Ti Tc Ti Tc Ti Tc Ti Tc Ti Tc Ti Tc Ti Tc Ti Tc Ti Tc Ti Tc Ti Tc Ti Tc Ti Tc Ti Tc Ti Tc Ti Tc Ti Tc Ti Tc Ti Tc Ti Tc Ti Tc Ti Tc Ti Tc Ti Tc Ti Tc Ti Tc Ti Tc Ti Tc Ti Tc Ti Tc Ti Tc Ti Tc Ti Tc Ti Tc", "substrate_atoms": 63, "positions_from_the_learned_potential_A": [[-5.25, 5.25, 6.52], [-2.62, 7.88, 7.09], [-2.63, 5.25, 9.5], [-5.25, 7.88, 9.51], [-5.25, 5.25, 9.15], [-2.63, 7.88, 12.14], [-5.25, 5.25, 12.74], [-2.63, 7.88, 15.64], [-5.25, 5.25, 16.24], [-5.25, 7.88, 18.75], [-2.63, 5.25, 18.75], [-2.63, 7.88, 18.75], [-5.25, 5.25, 21.26], [-2.63, 7.88, 21.85], [-5.25, 5.25, 24.75], [-2.63, 7.88, 25.35], [-2.63, 5.25, 27.74], [-5.27, 7.87, 27.96], [-5.23, 5.27, 27.65], [-2.69, 7.96, 30.31], [-4.88, 5.06, 30.81], [-0.0, 0.0, 6.52], [-7.88, 7.88, 7.09], [-7.88, 5.25, 9.5], [0.0, 2.63, 9.51], [-10.5, 5.25, 9.15], [2.63, 2.63, 12.14], [0.0, 0.0, 12.74], [2.63, 2.63, 15.64], [5.25, 5.25, 16.24], [0.0, 2.63, 18.75], [-7.88, 5.25, 18.75], [2.63, 2.63, 18.75], [0.0, 0.0, 21.26], [2.63, 2.63, 21.85], [5.25, 5.25, 24.75], [2.63, 2.63, 25.35], [-7.83, 5.2, 27.67], [-0.08, 2.66, 27.62], [0.02, 0.02, 27.74], [-7.3, 8.17, 31.42], [0.28, 0.43, 30.51], [-0.0, 5.25, 6.52], [-2.62, 2.63, 7.09], [2.62, 5.25, 9.5], [-5.25, 2.63, 9.51], [0.01, 5.25, 9.15], [-2.63, 2.63, 12.14], [0.0, 5.25, 12.74], [-2.63, 2.63, 15.64], [-0.0, 5.25, 16.24], [-5.25, 2.63, 18.75], [2.63, 5.25, 18.75], [-2.63, 2.63, 18.75], [0.0, 5.25, 21.26], [-2.63, 2.63, 21.85], [-0.0, 5.25, 24.75], [-2.63, 2.63, 25.35], [2.61, 5.19, 27.94], [-0.01, 7.87, 27.77], [0.02, 5.25, 27.59], [-2.57, 2.46, 30.34], [-0.13, 5.55, 30.82], [-5.51, 10.0, 43.88], [2.52, 5.43, 43.08], [-7.29, 8.23, 42.28], [-5.55, 9.97, 41.42], [2.5, 5.41, 40.49], [-7.31, 8.2, 39.63], [-5.57, 9.94, 38.75], [2.48, 5.39, 37.86], [-7.32, 8.21, 36.99], [-5.58, 9.96, 36.08], [2.42, 5.42, 35.19], [-7.3, 8.21, 34.29], [-5.74, 9.97, 33.52], [2.58, 5.49, 32.48], [-3.41, 2.65, 43.88], [-5.88, 3.33, 43.08], [0.06, 6.13, 42.28], [-3.45, 2.62, 41.42], [-5.91, 3.31, 40.49], [0.04, 6.1, 39.63], [-3.47, 2.59, 38.75], [-5.92, 3.29, 37.86], [0.01, 6.07, 36.95], [-3.5, 2.55, 36.04], [-5.96, 3.23, 35.26], [-0.05, 5.98, 34.2], [-3.81, 2.54, 33.36], [-6.62, 3.35, 32.69], [0.79, 3.7, 43.88], [-1.68, 4.38, 43.08], [-0.99, 1.93, 42.28], [0.75, 3.67, 41.42], [-1.71, 4.36, 40.49], [-1.01, 1.9, 39.63], [0.73, 3.64, 38.75], [-1.72, 4.34, 37.86], [-1.03, 1.88, 36.98], [0.72, 3.62, 36.06], [-1.77, 4.29, 35.27], [-1.02, 1.94, 34.18], [0.9, 3.62, 33.41], [-1.67, 3.63, 32.69], [-6.56, 5.8, 43.88], [-9.03, 6.48, 43.08], [-3.09, 9.28, 42.28], [-6.6, 5.77, 41.42], [-9.06, 6.46, 40.49], [-3.11, 9.25, 39.63], [-6.62, 5.74, 38.75], [-9.07, 6.44, 37.86], [-3.13, 9.23, 36.99], [-6.64, 5.72, 36.08], [-9.06, 6.45, 35.28], [-3.15, 9.18, 34.14], [-6.5, 5.89, 33.52], [-8.9, 6.21, 32.87], [-2.36, 6.85, 43.88], [-4.83, 7.53, 43.08], [-4.14, 5.08, 42.28], [-2.4, 6.82, 41.42], [-4.86, 7.51, 40.49], [-4.16, 5.05, 39.63], [-2.42, 6.79, 38.75], [-4.87, 7.49, 37.86], [-4.19, 5.02, 36.96], [-2.46, 6.76, 36.04], [-4.88, 7.46, 35.28], [-4.25, 4.95, 34.23], [-2.44, 6.45, 33.42], [-4.53, 7.84, 32.6]], "relaxed_positions_A": [[-5.25, 5.25, 6.52], [-2.62, 7.88, 7.09], [-2.63, 5.25, 9.5], [-5.25, 7.88, 9.51], [-5.25, 5.25, 9.15], [-2.63, 7.88, 12.14], [-5.25, 5.25, 12.74], [-2.63, 7.88, 15.64], [-5.25, 5.25, 16.24], [-5.25, 7.88, 18.75], [-2.63, 5.25, 18.75], [-2.63, 7.88, 18.75], [-5.25, 5.25, 21.26], [-2.63, 7.88, 21.85], [-5.25, 5.25, 24.75], [-2.63, 7.88, 25.35], [-2.62, 5.26, 27.74], [-5.28, 7.88, 27.99], [-5.22, 5.28, 27.57], [-2.67, 7.93, 30.33], [-4.9, 5.14, 30.76], [-0.0, 0.0, 6.52], [-7.88, 7.88, 7.09], [-7.88, 5.25, 9.5], [0.0, 2.63, 9.51], [-10.5, 5.25, 9.15], [2.63, 2.63, 12.14], [0.0, 0.0, 12.74], [2.63, 2.63, 15.64], [5.25, 5.25, 16.24], [0.0, 2.63, 18.75], [-7.88, 5.25, 18.75], [2.63, 2.63, 18.75], [0.0, 0.0, 21.26], [2.63, 2.63, 21.85], [5.25, 5.25, 24.75], [2.63, 2.63, 25.35], [-7.84, 5.22, 27.69], [-0.06, 2.65, 27.65], [0.01, 0.01, 27.58], [-7.43, 8.16, 31.35], [0.27, 0.36, 30.53], [-0.0, 5.25, 6.52], [-2.62, 2.63, 7.09], [2.62, 5.25, 9.5], [-5.25, 2.63, 9.51], [0.01, 5.25, 9.15], [-2.63, 2.63, 12.14], [0.0, 5.25, 12.74], [-2.63, 2.63, 15.64], [0.0, 5.25, 16.24], [-5.25, 2.63, 18.75], [2.63, 5.25, 18.75], [-2.63, 2.63, 18.75], [0.0, 5.25, 21.26], [-2.63, 2.63, 21.85], [0.0, 5.25, 24.75], [-2.63, 2.63, 25.35], [2.62, 5.18, 27.97], [0.0, 7.88, 27.77], [0.03, 5.27, 27.55], [-2.58, 2.51, 30.36], [-0.08, 5.54, 30.76], [-5.58, 10.02, 43.88], [2.46, 5.45, 43.07], [-7.36, 8.24, 42.28], [-5.61, 9.99, 41.41], [2.43, 5.43, 40.48], [-7.38, 8.22, 39.62], [-5.64, 9.96, 38.75], [2.41, 5.41, 37.85], [-7.39, 8.23, 37.0], [-5.64, 9.97, 36.07], [2.36, 5.43, 35.2], [-7.4, 8.2, 34.32], [-5.78, 9.9, 33.55], [2.54, 5.45, 32.58], [-3.48, 2.66, 43.88], [-5.94, 3.35, 43.07], [-0.0, 6.14, 42.28], [-3.51, 2.64, 41.41], [-5.97, 3.33, 40.48], [-0.03, 6.12, 39.62], [-3.54, 2.61, 38.75], [-5.99, 3.31, 37.85], [-0.06, 6.1, 36.97], [-3.57, 2.58, 36.04], [-6.02, 3.27, 35.25], [-0.11, 6.03, 34.21], [-3.83, 2.58, 33.39], [-6.61, 3.38, 32.68], [0.72, 3.71, 43.88], [-1.74, 4.4, 43.07], [-1.05, 1.94, 42.28], [0.69, 3.69, 41.41], [-1.77, 4.38, 40.48], [-1.08, 1.92, 39.62], [0.66, 3.66, 38.75], [-1.79, 4.36, 37.85], [-1.1, 1.9, 36.98], [0.65, 3.66, 36.06], [-1.82, 4.31, 35.25], [-1.1, 1.96, 34.09], [0.82, 3.67, 33.42], [-1.74, 3.76, 32.67], [-6.63, 5.81, 43.88], [-9.1, 6.5, 43.07], [-3.16, 9.29, 42.28], [-6.66, 5.79, 41.41], [-9.12, 6.48, 40.48], [-3.18, 9.27, 39.62], [-6.69, 5.76, 38.75], [-9.14, 6.46, 37.85], [-3.19, 9.25, 36.98], [-6.68, 5.75, 36.07], [-9.13, 6.48, 35.32], [-3.17, 9.25, 34.06], [-6.59, 5.92, 33.49], [-9.06, 6.36, 32.9], [-2.43, 6.86, 43.88], [-4.89, 7.55, 43.07], [-4.21, 5.09, 42.28], [-2.46, 6.84, 41.41], [-4.92, 7.53, 40.48], [-4.23, 5.07, 39.62], [-2.49, 6.81, 38.75], [-4.94, 7.51, 37.85], [-4.25, 5.04, 36.97], [-2.51, 6.78, 36.05], [-4.91, 7.49, 35.25], [-4.3, 4.99, 34.22], [-2.49, 6.54, 33.43], [-4.8, 7.73, 32.65]], "largest_force_eV_per_A": 0.073}, "notes_on_the_results": {"warnings": ["The Fermi level has reached r²SCAN's own conduction band, whose carriers hold it back, so the barriers are less sure. The edges are read just behind the relaxed atoms.", "A negative barrier's size isn't reliable, since the edges were corrected after the charge had settled, and the k-mesh misses the band's extremum. It means that there is little or no barrier, and that the other is about the gap."]}, "run_times": ["structure search with the learned potential PET-MAD and D3 (133 atoms): 200 s on 16 vCPUs (AMD EPYC).", "r²SCAN+rVV10 potentials and edges of a bulk crystal in our DFT code (7 atoms): 7 s on 16 vCPUs (AMD EPYC).", "HSE06 band edges of a bulk crystal in our DFT code (7 atoms): 7 s on 16 vCPUs (AMD EPYC).", "r²SCAN+rVV10 relaxation of a slab in our DFT code, 5 runs (63 to 133 atoms): 53 to 697 s each on 16 vCPUs (AMD EPYC).", "r²SCAN+rVV10 single point of a slab in our DFT code, 2 runs (133 atoms): 384 to 395 s each on 60 vCPUs (Intel Xeon).", "r²SCAN+rVV10 single point of a slab in our DFT code, 3 runs (63 to 70 atoms): 123 to 184 s each on 16 vCPUs (AMD EPYC)."]}